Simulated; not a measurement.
{"title": "C dissolved in Co, between its sites and at its vacancies", "series": ["C in elemental metals, at vacancies", "C in elemental metals, between the sites", "Light impurities in Co, at vacancies", "Light impurities in Co, between the sites"], "method": "Plane-wave PAW DFT in VASP 6.6.1, in a neutral periodic cell of the ideal crystal, of fixed size, with no spin–orbit coupling. The crystal is treated as wholly ferromagnetic, even above its Curie point, and RPBE leads since r²SCAN overstates such metals' magnetism. No other magnetic order was tried. The learned potentials PET-OMat-S 1.0 and PET-MAD-S 1.6 proposed structures and shaped the optimiser's steps, and give none of the values. RPBE relaxed them with quicker settings: a coarse 3×3×2 k-mesh, a smearing of 0.2 eV, a cutoff of 400 eV, and softer PAW datasets, some with fewer semicore shells. Those also gave the guest's force constants, by central differences with the host held still. Its final energies are single points at 500 eV, with the recommended or harder datasets, on a 6×6×5 mesh in the coarse mesh's density (Harris's energy), extrapolated from a smearing of 0.1 eV to none. For those each structure was given any symmetry that it had within 0.1 Å, and stretched to those datasets' lattice, which was relaxed at 800 eV. r²SCAN and PBEsol gave single points at those structures on the coarse mesh, stretched to each one's own lattice, and take RPBE's correction for the mesh and its force constants. Each relaxed its own gases and elements.", "search": "Each potential relaxed the guest from starts all over the crystal and within 2.8 Å of each vacancy, and shook the lowest forms. RPBE screened the unlike low ones by single points, and relaxed the likeliest. A lower form can be missed, and the guest meets no other defect or guest. Twenty random cases were searched again, harder and from another seed but with the same potentials. They gave no lower interstitial, and one trap that was 0.04 eV lower. ", "definitions": "A solution energy is that of putting one guest atom in the crystal, in the lowest form found, and is positive where that costs energy. It's static unless it has the zero-point energies, of the guest and the gas alone. At a vacancy the guest may take the empty site or lie beside it, and the removed atom joins the host. A binding energy is that gained when an interstitial guest meets a vacancy that is already there. A solubility is the guests per host atom in equilibrium with 1 bar of each named gas, for an ideal gas and guests that don't meet. Above about −2 it only says how far the guest's activity must fall for the solution to be dilute, and any compound that the guest forms with the host would cap it. Values at a temperature count the guest's own harmonic vibrations and its equivalent places, but not the host's vibrations, expansion, melting or changes of phase, which can be worth a decade or two. A relaxation volume is the defect's swelling of the crystal at a fixed shape: the rise in the cell's pressure times its volume, over the bulk modulus for an even scaling of the perfect crystal. A free crystal's can differ much where the crystal is anisotropic or its atoms shift under pressure, and a small one even in sign. The strain energy is roughly what the even swelling would release, and hasn't been taken off.", "known_errors": "The main method was set against measurements of B, C, N or O in metals, few of which are the metals of chips: 4 heats of solution were off by 35% on average (0.32 eV, at worst 0.76, and 1 too high), and their changes between hosts by 29%, with the right sign in 3 of the 3 large ones; 3 heats of solution under −2 eV were off by 3% on average (0.18 eV, at worst 0.25, and 2 too high), and their changes between hosts by 15%, with the right sign in 2 of the 2 large ones; 3 solubilities were off by 1.6 decades on average (at worst 1.6, and 1 too high). That missed our marks for the heats of solution. Any other quantity here is unchecked. In tests, a still finer mesh moved solution and binding energies by up to 0.07 eV (6%) in eight cases, harder datasets at 600 eV by up to 0.04 eV (1%) in six, and a self-consistent density moved five solution energies by up to 0.03 eV (1%). Seventeen metals' vacancies were within 3% of a second program's. The fine mesh's own correction can be 0.6 eV (20 to 60%), so the other methods, which borrow it, aren't wholly independent. The cell's size wasn't tested. Relaxation volumes come from the coarse mesh, and were up to 12% off for five interstitials, and probably about 20% for copper's vacancy, though one doubtful test gave 50%.", "host": {"name": "Co", "structure": "hexagonal close-packed", "space_group": "P6_3/mmc (194)", "RPBE lattice constants, Å": [2.516, 2.516, 4.067], "RPBE bulk modulus, under a uniform stretch with no relaxation, GPa": 189, "supercell": "96 sites, about 10 Å or more from their images", "moment, μB per atom": {"RPBE": 1.67, "r²SCAN": 1.8, "PBEsol": 1.56}}, "forms": {"as an interstitial": {"solution energy, eV": {"from diamond": {"static": {"RPBE": 0.74, "r²SCAN": 1.15, "PBEsol": 0.66}}, "from CH₄, leaving H₂": {"static": {"RPBE": 2.19, "r²SCAN": 2.5, "PBEsol": 1.95}, "with zero-point energies": {"RPBE": 1.66, "r²SCAN": 1.95, "PBEsol": 1.42}}}, "agreement": "RPBE, r²SCAN and PBEsol put the static solution energy from diamond from 0.66 to 1.15 eV, a spread of 66% of RPBE's value.", "log₁₀ of the solubility in this form": {"under CH₄ and H₂": {"100 °C": {"RPBE": -19.3, "r²SCAN": -23.3, "PBEsol": -16.1}, "400 °C": {"RPBE": -8.4, "r²SCAN": -10.6, "PBEsol": -6.7}, "800 °C": {"RPBE": -3.2, "r²SCAN": -4.5, "PBEsol": -2.0}}}, "RPBE's lowest form": {"form": "The guest lies 1.77 Å from the nearest site, which is one of Co.", "guest's nearest atoms' distances, Å": {"Co": [1.86, 1.86, 1.86, 1.86, 1.86, 1.86]}, "guest's Bader charge, e": -0.92, "guest's Bader volume, Å³": 7.3, "guest's moment, μB": -0.1, "change in the cell's moment, μB": -2.2, "quanta of the guest's vibrations, meV": [77, 77, 79], "relaxation volume, Å³": 6.6, "strain energy of the fixed cell, eV": 0.02, "atoms around the guest (x y z from it, Å)": "Co 0.00 1.52 -1.07; Co -1.32 -0.76 -1.07; Co 1.32 -0.76 -1.07; Co -1.32 0.76 1.07; Co 1.32 0.76 1.07; Co 0.00 -1.52 1.07; Co -2.54 1.47 -1.03; Co 2.54 1.47 -1.03; Co 0.00 -2.94 -1.03; Co 0.00 2.94 1.03; Co 2.54 -1.47 1.03; Co -2.54 -1.47 1.03; Co 0.00 1.47 3.07; Co -1.27 -0.73 3.07; Co 1.27 -0.73 3.07; Co -1.27 0.73 -3.07; Co 1.27 0.73 -3.07; Co 0.00 -1.47 -3.07"}}, "at a vacancy": {"lone vacancy's formation energy, eV": {"RPBE": 1.8, "r²SCAN": 1.81, "PBEsol": 2.15}, "solution energy, with the making of the vacancy, eV": {"from diamond": {"static": {"RPBE": 2.29, "r²SCAN": 2.66, "PBEsol": 2.45}}, "from CH₄, leaving H₂": {"static": {"RPBE": 3.74, "r²SCAN": 4.01, "PBEsol": 3.74}, "with zero-point energies": {"RPBE": 3.19, "r²SCAN": 3.44, "PBEsol": 3.19}}}, "binding energy, eV": {"static": {"RPBE": 0.24, "r²SCAN": 0.3, "PBEsol": 0.36}, "with zero-point energies": {"RPBE": 0.26, "r²SCAN": 0.31, "PBEsol": 0.38}}, "agreement": "RPBE, r²SCAN and PBEsol put the static binding energy from 0.24 to 0.36 eV, a spread of 50% of RPBE's value.", "log₁₀ of the vacancies per host atom that would trap half of the guests": {"100 °C": {"RPBE": -4.4, "r²SCAN": -5.1, "PBEsol": -6.0}, "400 °C": {"RPBE": -2.9, "r²SCAN": -3.3, "PBEsol": -3.8}, "800 °C": {"RPBE": -2.2, "r²SCAN": -2.4, "PBEsol": -2.7}}, "log₁₀ of the solubility in this form, with vacancies in equilibrium": {"under CH₄ and H₂": {"100 °C": {"RPBE": -39.2, "r²SCAN": -42.6, "PBEsol": -39.2}, "400 °C": {"RPBE": -19.0, "r²SCAN": -20.9, "PBEsol": -19.0}, "800 °C": {"RPBE": -9.4, "r²SCAN": -10.6, "PBEsol": -9.4}}}, "in RPBE": {"form": "The guest lies 1.56 Å from the nearest site, which is one of Co. Site with no atom of its own within 0.7 Å: Co (1.6 Å from the guest).", "guest's nearest atoms' distances, Å": {"Co": [1.84, 1.84, 1.85, 1.85, 1.99]}, "guest's Bader charge, e": -0.79, "guest's Bader volume, Å³": 9.0, "guest's moment, μB": -0.11, "change in the cell's moment, μB": -3.3, "quanta of the guest's vibrations, meV": [41, 79, 81], "relaxation volume, Å³": 1.2, "strain energy of the fixed cell, eV": 0.0, "atoms around the guest (x y z from it, Å)": "Co 1.30 0.58 -1.17; Co -1.30 0.58 -1.17; Co 1.29 -0.91 0.96; Co -1.29 -0.91 0.96; Co 0.00 -1.64 -1.13; Co 0.00 2.74 -1.10; Co 2.52 1.29 0.92; Co -2.52 1.29 0.92; Co 2.54 -1.64 -1.13; Co -2.54 -1.64 -1.13; Co 0.00 -3.11 0.91; Co 1.24 0.56 2.95; Co -1.24 0.56 2.95; Co 0.00 -1.65 2.95; Co 0.00 1.28 -3.18"}}}, "run_times": ["a perfect crystal, relaxed in r²SCAN in VASP, 3 runs (2 atoms): 68 to 415 s each on 32 vCPUs (AMD EPYC).", "a perfect crystal, relaxed in PBEsol in VASP, 3 runs (2 atoms): 49 to 154 s each on 32 vCPUs (AMD EPYC).", "a perfect crystal, relaxed in RPBE in VASP, 4 runs (2 atoms): 35 to 282 s each on 32 vCPUs (AMD EPYC, Intel Xeon).", "a reference gas, relaxed in r²SCAN in VASP, with its vibrations, 2 runs (2 to 5 atoms): 197 to 443 s each on 16 vCPUs (AMD EPYC).", "a reference gas, relaxed in PBEsol in VASP, with its vibrations, 2 runs (2 to 5 atoms): 195 to 223 s each on 16 vCPUs (AMD EPYC).", "a reference gas, relaxed in RPBE in VASP, with its vibrations, 2 runs (2 to 5 atoms): 90 to 269 s each on 16 vCPUs (AMD EPYC, Intel Xeon).", "single points in RPBE in VASP, with Bader charges by critic2, and RPBE's levels on the fine mesh, 6 runs (95 to 97 atoms): 4,874 to 7,474 s each on 32 vCPUs (AMD EPYC).", "a r²SCAN single point in VASP, on the coarse mesh, 6 runs (95 to 97 atoms): 3,938 to 9,297 s each on 16 vCPUs (AMD EPYC, Intel Xeon).", "a PBEsol single point in VASP, on the coarse mesh, 6 runs (95 to 97 atoms): 3,212 to 5,562 s each on 16 vCPUs (AMD EPYC, Intel Xeon).", "a search for forms and paths with the learned potential PET-OMat-S 1.0, which only proposes structures (97 atoms): 271 s on 8 vCPUs (AMD EPYC).", "a search for forms and paths with the learned potential PET-MAD-S 1.6, which only proposes structures (97 atoms): 810 s on 8 vCPUs (Intel Xeon).", "the choice of the next runs, with any further paths from the learned potential PET-OMat-S 1.0, 4 runs: 2 to 3 s each on 4 vCPUs (AMD EPYC, Intel Xeon).", "a RPBE single point in VASP, to screen a proposed structure, 13 runs (96 to 97 atoms): 1,776 to 3,711 s each on 16 vCPUs (AMD EPYC, Intel Xeon).", "a RPBE relaxation in VASP, with the guest's force constants, 3 runs (96 to 97 atoms): 5,388 to 5,818 s each on 32 vCPUs (AMD EPYC, Intel Xeon).", "a RPBE search for a saddle in VASP, with the guest's force constants and a descent to its ends, 2 runs (97 atoms): 7,577 to 8,718 s each on 32 vCPUs (AMD EPYC).", "a RPBE search for a saddle in VASP, from an elastic band, with the guest's force constants and a descent to its ends (97 atoms): 39,305 s on 32 vCPUs (AMD EPYC).", "a search for single sites' forms with the learned potential PET-MAD-S 1.6, which only proposes structures (95 atoms): 180 s on 4 vCPUs (AMD EPYC).", "a search for single sites' forms with the learned potential PET-OMat-S 1.0, which only proposes structures (95 atoms): 127 s on 4 vCPUs (AMD EPYC).", "a RPBE relaxation in VASP (95 atoms): 3,149 s on 32 vCPUs (AMD EPYC).", "a search for the guest's forms at a vacancy with the learned potential PET-OMat-S 1.0, which only proposes structures (96 atoms): 116 s on 8 vCPUs (AMD EPYC).", "a search for the guest's forms at a vacancy with the learned potential PET-MAD-S 1.6, which only proposes structures (96 atoms): 231 s on 8 vCPUs (AMD EPYC)."]}